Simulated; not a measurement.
{"formula": "NaRa2NpO6", "space_group": "Fm-3m", "property": "Bader charges", "method": {"name": "r²SCAN, with Bader's analysis of the density", "program": "our DFT code", "known_error": "In our tests on over 100 crystals, our DFT code's and VASP's mean charges of an element differed by 0.01 e in the median, and by about 0.3 e at most, in perchlorates, where our DFT code's match a calculation with all the electrons."}, "notes": ["A Bader charge is not an oxidation state: in a salt it's usually smaller, and in an alloy it also counts how the atoms share the space.", "Our own script averages the atoms' charges, and gives any maximum of the density on a bond between two like atoms of a non-metal or metalloid to those atoms.", "The values leave out spin–orbit coupling.", "The remaining notes are on the crystal's structure and ground state.", "Nearly all the compounds of Ra from which the hull is built are copies of like elements' compounds, so a missing competing phase is likelier than usual.", "Where empty 5f levels set the gap, that in r²SCAN can be far narrower than a hybrid functional's, and we haven't tested it against measurement.", "With spin–orbit coupling a gap in r²SCAN is usually too narrow, so it needn't be nearer the real one than the gap without."], "structure": {"cell": {"a": 8.684}, "sites": [["Na", "4a", 0, 0, 0], ["Ra", "8c", 0.25, 0.25, 0.25], ["Np", "4b", 0.5, 0.5, 0.5], ["O", "24e", 0.2684, 0, 0]], "relaxed_in": "r²SCAN", "starting_structure": "a guess, made by putting other elements into another crystal's structure, with its cell estimated from like compounds, by learned potentials and a fit to DFT's volumes"}, "values": {"mean_charges_e": {"Na": 0.87, "Ra": 1.66, "Np": 2.84, "O": -1.17}, "mean_basin_volumes_Å3": {"Na": 7.5, "Ra": 27.1, "Np": 12.7, "O": 14.9}}, "ground_state": {"method": "r²SCAN", "program": "our DFT code", "energy_above_hull_meV_per_atom": 0, "magnetic_order": "none"}, "run_times": {"this_property": ["Our DFT code, r²SCAN single point with Bader charges (10 atoms, 6×6×6 k-mesh): 14 s on 4 vCPUs (Intel Xeon)."]}}